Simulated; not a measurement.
{"what": "One H atom of 5 eV hits a rearranged form of bare β-Si₃N₄(0001), along the normal, as an ion from a plasma would", "aimed_at": "point 1 of an evenly scattered sequence", "series": "Other records change one of the energy, the projectile, the angle, the aim and the surface.", "method": "Born–Oppenheimer dynamics on r²SCAN forces from plane-wave PAW DFT in VASP, at a cutoff of 400 eV, with the PAW files Si_GW, N_GW_new and H_GW, the Γ point, Gaussian smearing of 0.08 eV and no dipole correction. Our script moved the atoms by velocity Verlet, with a varying time step. The slab was relaxed in r²SCAN, to forces of 0.02 eV/Å, and starts at rest, with no thermal or zero-point motion. The H arrives as a neutral atom with 5 eV far from the surface, and stands for an ion that has been neutralised on its way in. It starts spin-polarised, and the total spin is free to change. The atoms at the slab's back are on weak springs, with friction and a mass of at least 16 daltons, so that they take up the shock as a deep solid would. Atoms over 4.9 Å to the side of the first contact have a weaker friction, which takes up what would have spread sideways, unless the projectile has touched them or they're off their sites. Spin-polarised states are tried as atoms come loose. They're also tried every 70 steps while a bond is broken. If a trial's state is lower, and the atom or group that gains the moment is loose, that gets the difference back as motion, having been pulled back by too high a state. Otherwise the difference is lost. Whatever comes clear of the slab is taken out of the cell, and its energy is corrected for the rest of its way by calculating it and the slab apart. The run ends 60 fs after the last atom had 1 eV or was on its way out, or at a limit of time or steps. It goes on for up to 510 fs after the hardest collision while a halogen, or a projectile heavier than He, is driven in and most of the energy is potential, since it may then rebound. If a bond has changed, an atom other than H is over 2 Å from its place, or the slab has gained or lost an atom, it's then relaxed with its back held, which is a sudden quench.", "surface": "The slab was cut from the bulk crystal, with five atomic planes. Its lowest layers are held at the bulk's places, and their cut bonds are capped with H. Its top was annealed with the learned potential PET-MAD-S 1.6, and r²SCAN+rVV10 then chose among several forms. This is the cleaved face, whose threefold Si and twofold N atoms have states in the gap. The crystal's own narrow channels run straight through the slab, to its held back. All that, and any count in its name, describes the surface as it was first made. A further search with nothing added, on learned potentials and then in DFT, found a rearranged form, which is the start here. Its energy against the first, in eV a cell, is -1.51 in r²SCAN+rVV10, -1.93 in RPBE and -1.71 in rev-vdW-DF2. Back bonds broken: 3 Si–N. New ones: 9 Si–N. Pairs of tetrahedra that share an edge, which may be unusually reactive: 9, against 0 at first. A real surface needn't have this form. The cell is Si₄₅N₆₀H₁₈, over 150 Å², and 7.5 Å thick. Here only 60 atoms count as its back, and the rest are free.", "known_errors": "This is one trajectory, and no yield or mean. The first collision changes smoothly with the aim and the energy, but what leaves and what damage stays can change wholly with a shift of a few tenths of an Å, as a real surface's vibrations would bring. The surface is undamaged, where one under a plasma is soon disordered. The electrons stay in their ground state, so an ion's neutralisation energy and any heating of the electrons are left out. Along the part of its path that lies no more than 1 Å outside the slab, Lindhard and Scharff's formula puts the projectile's loss to them at 0.7 eV (14% of its energy), which is only a rough guide for so slow an atom, and ignores the slab's gap, which should lessen it. The usual cells' sizes and frictions were tested with the learned potential NEP89 and a ZBL repulsion, on 780 impacts of Ar at 25 to 75 eV on 13 surfaces, against cells of about 800 to 1,500 atoms, which for the amorphous ones were wider but no deeper. The projectile's fate was the same in 97%, and the energy that it kept differed by a mean 0.4% of the impact's. Where either cell lost an atom off its top, both lost as many in about 70%. The counts of broken bonds differed by 28% of their mean. This sort of impact hasn't been checked against measurements.", "doubts": ["Some of these results are doubtful; see the notes after them."], "depths": "Depths count down from the host's top, which is the highest atom of its own elements in the slab at rest, outside any loose molecule, and are negative above that. Bonds are judged by distance.", "first_atoms_near_the_line_of_flight_in_r²SCAN": [{"atom": "N", "depth_Å": 0.78, "off_the_line_by_Å": 1.78, "bonded_to": "3 Si", "its_shortest_bond_Å": 1.73, "Bader_charge_e": -2.25}, {"atom": "Si", "depth_Å": 1.86, "off_the_line_by_Å": 0.46, "bonded_to": "4 N", "its_shortest_bond_Å": 1.73, "Bader_charge_e": 3.04}, {"atom": "N", "depth_Å": 1.71, "off_the_line_by_Å": 1.51, "bonded_to": "3 Si", "its_shortest_bond_Å": 1.77, "Bader_charge_e": -2.27}, {"atom": "N", "depth_Å": 1.88, "off_the_line_by_Å": 1.54, "bonded_to": "3 Si", "its_shortest_bond_Å": 1.77, "Bader_charge_e": -2.28}], "outcome_in_r²SCAN": "The H is reflected, and keeps 4.50 eV (90.0% of its energy). Nothing else leaves within 87 fs. No bond is left broken or new.", "the_trajectory_in_r²SCAN": {"fs": 87, "steps": 112, "the_projectile's_greatest_depth_Å": 0.92, "its_closest_approaches_Å": {"N": 1.64, "Si": 1.11}, "what_came_clear": [{"what": "H", "through": "the top", "clear_after_fs": 27, "kinetic_energy_far_away_eV": 4.5, "degrees_from_the_normal": 43, "turned_by_degrees": 137, "cost_of_the_rest_of_its_way_when_taken_out_eV": 0.03}], "greatest_kinetic_energy_of_one_of_the_slab's_atoms_eV": {"Si": {"in_the_trajectory": 0.21, "from_a_head-on_collision_of_two_free_atoms": 0.67}, "N": {"in_the_trajectory": 0.07, "from_a_head-on_collision_of_two_free_atoms": 1.25}}, "where_the_energy_is_at_the_end_eV": {"the_motion_of_all_that_left": 4.5, "the_motion_of_all_that_stayed": 0.21, "potential_energy": 0.16, "taken_up_by_friction": 0.07, "lost_by_the_total's_error": 0.06}, "some_steps": {"columns": ["fs", "the projectile's depth, Å", "its kinetic energy, eV", "its nearest atom, Å", "the slab's kinetic energy, eV", "the potential energy, eV"], "rows": [[0.3, -1.46, 5.06, "N 2.86", 0.0, -0.06], [2.3, -0.83, 5.09, "N 2.40", 0.0, -0.09], [4.3, -0.2, 4.98, "N 2.03", 0.0, 0.01], [6.4, 0.43, 4.23, "Si 1.51", 0.01, 0.75], [8.7, 0.9, 0.78, "Si 1.11", 0.09, 4.15], [10.0, 0.88, 2.1, "Si 1.24", 0.25, 2.62], [12.6, 0.51, 4.05, "N 1.81", 0.32, 0.62], [14.8, 0.09, 4.46, "N 2.17", 0.26, 0.25], [16.9, -0.36, 4.59, "N 1.89", 0.2, 0.17], [19.0, -0.81, 4.58, "N 1.82", 0.17, 0.22], [23.3, -1.73, 4.55, "N 2.29", 0.19, 0.21], [25.4, -2.2, 4.54, "N 2.73", 0.22, 0.19], [67.6, null, null, null, 0.22, 0.18]]}}, "the_hardest_collision": {"about": "The step with the greatest force on the projectile, before anything had left. Its potential energy counts from the slab at rest and the projectile far away, and is a single point in each method on r²SCAN's structures.", "fs": 8.7, "depth_Å": 0.9, "nearest_atom": "Si", "distance_Å": 1.11, "r²SCAN_force_eV_per_Å": 17.7, "the_projectile's_kinetic_energy_eV": 0.78, "potential_energy_eV": {"r²SCAN": 4.15, "r²SCAN+rVV10": 4.12, "PBEsol": 4.0, "RPBE": 4.33}, "the_methods'_spread": "0.33 eV, which is 7% of the impact's energy"}, "tests": [{"test": "The whole impact again in PBEsol, on the slab relaxed in that at the same lattice", "outcome": "The H is reflected, and keeps 4.55 eV (90.9% of its energy). Nothing else leaves within 88 fs. No bond is left broken or new.", "the_projectile's_greatest_depth_Å": 0.95, "the_fastest_recoil_eV": 0.23}, {"test": "The whole impact again in RPBE, on the slab relaxed in that at the same lattice", "outcome": "The H is reflected, and keeps 4.56 eV (91.1% of its energy). Nothing else leaves within 88 fs. No bond is left broken or new.", "the_projectile's_greatest_depth_Å": 1.0, "the_fastest_recoil_eV": 0.2}], "starting_structure": {"about": "36 atoms at and beneath the first contact, relaxed in r²SCAN. All places are in Cartesian Å, with x and y from the aim, and z from the host's top. The line of flight crosses x = y = 0 at z = 1.99.", "cell": [[-6.579, 11.395, 0.0], [-13.158, 0.0, 0.0], [0.0, 0.0, 21.5]], "r²SCAN_gap_on_these_k-points_eV": 3.24, "atoms": ["N 0.45 -3.38 -0.46", "N 2.87 1.80 -0.53", "N -3.71 -2.00 -0.53", "Si -1.06 3.11 -0.61", "Si 2.79 0.11 -0.66", "N 0.05 1.78 -0.78", "Si 1.53 2.92 -0.90", "N -1.05 -1.08 -1.71", "Si -0.14 0.44 -1.86", "N 1.54 -0.16 -1.88", "Si -2.77 -1.41 -1.93", "Si 3.81 2.39 -1.93", "Si -0.09 -2.56 -1.94", "N -3.85 -0.08 -1.99", "N 2.73 3.72 -1.99", "N -1.28 -3.78 -2.19", "N -1.28 3.81 -2.19", "N -0.73 1.16 -3.36", "Si 2.56 -2.91 -3.39", "Si -4.02 0.89 -3.39", "N 0.87 -2.59 -3.40", "N 3.31 1.48 -3.40", "N -3.27 -2.32 -3.40", "N 3.35 -1.38 -3.42", "N -3.23 2.42 -3.42", "Si 2.35 0.03 -3.44", "Si -1.55 2.71 -3.44", "Si -0.40 0.30 -4.86", "N 1.32 0.12 -4.86", "N -1.08 -1.29 -4.86", "Si -0.04 -2.67 -4.86", "Si -2.79 -1.50 -4.86", "N -3.49 0.09 -4.86", "N -1.06 3.53 -4.86", "N -0.85 1.14 -6.31", "Si 2.27 0.09 -6.31"]}, "notes_on_the_results": {"doubts": ["The total energy's final error, of 0.06 eV (1% of the impact's energy), is over a tenth of the little that the projectile lost."]}, "run_times": ["r²SCAN relaxation in VASP (123 atoms): 603 s on 32 vCPUs (Intel Xeon).", "single points of a free atom or molecule in VASP, in several spin states (r²SCAN) (1 atoms): 30 s on 16 vCPUs (AMD EPYC).", "a leg of a r²SCAN trajectory in VASP (124 atoms): 5,085 s on 32 vCPUs (AMD EPYC).", "single points in VASP (r²SCAN, r²SCAN+rVV10, PBEsol, RPBE), 2 runs (123 to 124 atoms): 284 to 287 s each on 32 vCPUs (AMD EPYC, Intel Xeon).", "single points of a free atom or molecule in VASP, in several spin states (r²SCAN, r²SCAN+rVV10, PBEsol, RPBE) (1 atoms): 65 s on 16 vCPUs (AMD EPYC).", "r²SCAN single point in VASP, with Bader's charges by critic2 (123 atoms): 191 s on 32 vCPUs (Intel Xeon).", "PBEsol relaxation in VASP (123 atoms): 2,386 s on 32 vCPUs (AMD EPYC).", "single points of a free atom or molecule in VASP, in several spin states (PBEsol) (1 atoms): 28 s on 16 vCPUs (AMD EPYC).", "a leg of a PBEsol trajectory in VASP (124 atoms): 5,190 s on 32 vCPUs (AMD EPYC).", "RPBE relaxation in VASP (123 atoms): 373 s on 32 vCPUs (Intel Xeon).", "single points of a free atom or molecule in VASP, in several spin states (RPBE) (1 atoms): 24 s on 16 vCPUs (AMD EPYC).", "a leg of a RPBE trajectory in VASP (124 atoms): 5,912 s on 32 vCPUs (AMD EPYC)."]}